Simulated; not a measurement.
{"reaction": "SiF3OCH3 + CH3OH → SiF2(OCH3)2 + HF", "what": "Protolysis in the gas: the CH3O of CH3OH takes the place of F on Si, and that leaves with its H.", "about": "One reaction of two uncharged molecules in the gas. The first is a precursor for atomic layer or chemical vapour deposition, a fragment of one or the product of its earlier exchanges, and the other a co-reactant, etchant, by-product or radical that it may meet. Such reactions run where doses overlap, and are only analogues of those on a surface. The reaction was listed by rule, so the same pair may react faster in another way, and its molecules may never have been made. Each is taken as a monomer, though some, such as BH3 and many of Al's, dimerise. Formulas show which atoms are joined, and no multiple bonds.", "method": {"program": "PySCF 2.15.1, in Gaussian basis sets with density fitting. Elements beyond Kr have scalar-relativistic core potentials, and lighter ones no relativity.", "search": "The learned potential OrbMol-v2 searched each molecule's shapes, conformers and spins. It sought the path from random guesses with the bonds half made, and by drawing the free molecules together, and followed each saddle down on both sides. Isomers of one complex are taken to interconvert freely.", "structures": "The lowest few forms of each molecule and the lowest path's saddles were relaxed in ωB97X-D3(BJ), in def2-TZVP with def2-SVP on C and H. So were that path's intermediates, and the reactants' complex and the deepest one where the potential binds them by over 34 kJ/mol, in one whole spin. That functional also gave the harmonic vibrations (by finite differences), the dipoles, the Mayer bond orders and the Hirshfeld charges, whose free atoms are spherical, spin-restricted Hartree–Fock ones.", "energies": "Single points on those structures in def2-TZVPD, with no counterpoise correction. ωB97M-V is the main method, and each molecule has the spin that is lowest in it. Open shells are unrestricted, and so is a singlet saddle, pair's complex or molecule with a partly filled d shell, where ωB97X-D3(BJ) finds that lower. Those states were tested for stability only in that functional, from which the others start. The d⁰ molecules of Cr, Ru and Os were tested too, unless a doubt says otherwise, but are taken as open shells only where all four functionals prefer that by 8 kJ/mol or more, since exact exchange favours it. Other singlet molecules are restricted and untested. r²SCAN has no exact exchange, and usually puts barriers too low. Spin–orbit coupling is left out, but for the levels of free O, OH and halogen atoms, which are from separate first-order PBE0 runs in our DFT code.", "CCSD(T)": "On restricted Hartree–Fock orbitals with a frozen core, in def2-TZVPP, plus MP2's change on going to def2-QZVPP. It isn't extrapolated to a complete basis. Transition metals' outer s and p shells, and the d shells of Ga to Br and In to I, are correlated in these valence bases with no counterpoise correction, which overbinds their saddles and complexes (by up to 26 kJ/mol, or 39%, in a few tests in MP2).", "thermal_terms": "Ideal gases at 1 bar, of rigid rotors with unscaled harmonic vibrations, each in one conformer. The entropy of modes under about 100 cm⁻¹ is damped by Grimme's formula. All the methods share these terms.", "rates": "Transition-state theory from the free reactants over each saddle, with Eckart's tunnelling. That is in series with their meeting, as hard spheres 5 Å across, and with the products' parting, by detailed balance with such a meeting (or for a single product, with its falling apart at kT/h). They're forward rates, in the limit of high pressure, with any complex in a steady state. An error of 10 kJ/mol changes one eightfold at 300 °C. The shared entropies' error can be tenfold too, and isn't in the spread."}, "known_errors": ["Against measurements on small molecules, ωB97M-V missed three of our five marks. Its reaction enthalpies are off by 7 kJ/mol on average (8%) in 27 cases with no transition metal, which passed, and by 20 (24%) in 14 with one, which missed. Its 16 rates of abstraction are off threefold on average, which passed. Its 12 other rates are off twentyfold, and their changes between like cases by 106%, which missed. The worst are its only two of transition metals: Ti(NMe2)4 with NH3 is ten million times too slow, for no known reason, and Fe(CO)4 with H2, which changes spin, 20,000 times too fast. Its 20 activation energies are off by 7 kJ/mol (42%), which missed. In that order CCSD(T), which lacks that Ti case, is off by 6%, 16%, elevenfold, eightfold and 21%. Four more cases have no calculated rate. Nearly all the rates are of silanes and germanes, and none is of Mo, W, Ru, Rh or Ir, nor of an exchange between centres, a silylation, an addition to an oxo or a transfer of O.", "In 47 random cases with a rate, most of them small, a separate search from other random starts gave one over ten times higher in 1 (2%), by 300,000 times, and over ten times lower in 2.", "DFT refines only the potential's lowest saddle for a stage, unless that fails. "], "molecules": {"SiF3OCH3": {"spin": "singlet", "reacting_bonds": ["Si–F 1.57 Å, order 1.19"], "charges_e": ["Si +0.64"], "dipole_D": 2.51, "symmetry_number": 1}, "CH3OH": {"spin": "singlet", "reacting_bonds": ["H–O 0.96 Å, order 0.98"], "dipole_D": 1.78, "symmetry_number": 1}, "SiF2(OCH3)2": {"spin": "singlet", "reacting_bonds": ["Si–O 1.61 Å, order 1.24"], "charges_e": ["Si +0.60"], "dipole_D": 2.44, "symmetry_number": 1}, "HF": {"spin": "singlet", "reacting_bonds": ["H–F 0.93 Å, order 0.97"], "dipole_D": 1.9, "symmetry_number": 1}}, "reaction_enthalpy_at_298_K_kJ_mol": {"ωB97M-V": 29.7, "PW6B95-D3(BJ)": 31.2, "PBE0-D3(BJ)": 29.7, "r²SCAN-D4": 33.4, "CCSD(T)": 30.8, "range": "3.7 kJ/mol, 12% of their mean size", "signs": "agree"}, "of_which_zero_point_kJ_mol": -5.7, "reaction_entropy_at_298_K_J_mol_K": -14.0, "ωB97M-V_reaction_free_energy_at_1_bar_kJ_mol": {"100 °C": 35.4, "200 °C": 37.4, "300 °C": 39.4, "400 °C": 41.3}, "paths": [{"whole_spin": "singlet", "tries": 160, "path": "The lowest found. A lower one may exist.", "stages": [{"saddle_between": "the reactants' complex and the products' complex, by descents on the potential, whose saddle is like this one", "imaginary_mode_cm-1": "673i", "enthalpy_over_the_free_reactants_at_298_K_kJ_mol": {"ωB97M-V": 73.9, "PW6B95-D3(BJ)": 76.0, "PBE0-D3(BJ)": 73.6, "r²SCAN-D4": 66.9, "CCSD(T)": 85.9, "range": "19.0 kJ/mol, 25% of their mean size", "signs": "agree"}, "of_which_zero_point_kJ_mol": -1.3, "entropy_at_298_K_J_mol_K": -177.1, "parting": ["Si–F 2.00 Å, order 0.53", "H–O 1.15 Å, order 0.53"], "forming": ["Si–O 1.75 Å, order 0.84", "H–F 1.21 Å, order 0.41"], "charge_on_the_first_reactants_atoms_e": -0.21, "structure_Å": "C 0.00 0.00 0.00; H 1.09 -0.04 -0.11; H -0.25 -0.21 1.05; H -0.46 -0.77 -0.64; O -0.52 1.26 -0.41; Si 0.01 2.73 -0.06; F -0.94 3.60 -1.02; F 1.00 2.03 1.52; F 1.43 3.23 -0.59; C -0.69 4.98 1.50; H -1.45 5.28 0.76; H -1.05 5.19 2.52; H 0.25 5.51 1.31; O -0.50 3.56 1.39; H 0.31 2.94 1.91"}], "lowest_complexes_found": [{"what": "the products' complex", "enthalpy_over_the_free_reactants_at_298_K_kJ_mol": {"ωB97M-V": 0.5, "PW6B95-D3(BJ)": 3.8, "PBE0-D3(BJ)": -1.1, "r²SCAN-D4": 1.4, "range": "4.9 kJ/mol, of values near zero", "signs": "too near zero to tell"}, "entropy_at_298_K_J_mol_K": -138.3, "parting": ["Si–F 3.72 Å, order 0.00", "H–O 1.66 Å, order 0.08"], "forming": ["Si–O 1.63 Å, order 1.12", "H–F 0.95 Å, order 0.93"], "charge_on_the_first_reactants_atoms_e": -0.11}]}], "rates": {"°C": [100, 200, 300, 400], "log10_rate_constant_cm3_per_molecule_and_s": {"ωB97M-V": [-25.9, -23.6, -22.0, -20.9], "PW6B95-D3(BJ)": [-26.2, -23.8, -22.2, -21.1], "PBE0-D3(BJ)": [-25.8, -23.5, -22.0, -20.9], "r²SCAN-D4": [-24.9, -22.8, -21.4, -20.4], "CCSD(T)": [-27.6, -24.9, -23.1, -21.8], "range": [2.7, 2.1, 1.7, 1.4]}, "ωB97M-V_log10_chance_per_collision": [-16.5, -14.3, -12.8, -11.7], "ωB97M-V_limited_at_300_°C_by": "a saddle", "ωB97M-V_tunnelling_factor_at_the_highest_saddle": [1.4, 1.2, 1.1, 1.1]}, "run_times": ["search over shapes, conformers and spins, with the learned potential OrbMol-v2, 4 runs (2 to 13 atoms): 12 to 34 s each on 4 vCPUs (AMD EPYC).", "ωB97X-D3(BJ) relaxations and vibrations, and single points in four functionals, in PySCF, 2 runs (9 to 13 atoms): 213 to 602 s each on 8 vCPUs (AMD EPYC, Intel Xeon).", "ωB97X-D3(BJ) relaxations and vibrations, and single points in four functionals, in PySCF, 2 runs (2 to 6 atoms): 10 to 31 s each on 4 vCPUs (AMD EPYC).", "search for a reaction's path, with the learned potential OrbMol-v2, 2 runs (15 atoms): 211 to 409 s each on 16 vCPUs (AMD EPYC, Intel Xeon).", "ωB97X-D3(BJ) saddle search and vibrations, and single points in four functionals, in PySCF (15 atoms): 865 s on 8 vCPUs (AMD EPYC).", "ωB97X-D3(BJ) relaxation of a complex, its vibrations, and single points in four functionals, in PySCF (15 atoms): 592 s on 8 vCPUs (AMD EPYC).", "CCSD(T) in a triple-zeta basis, and MP2 in that and a quadruple-zeta one, in PySCF, 2 runs (13 to 15 atoms): 1,548 to 2,582 s each on 16 vCPUs (AMD EPYC).", "CCSD(T) in a triple-zeta basis, and MP2 in that and a quadruple-zeta one, in PySCF (9 atoms): 553 s on 8 vCPUs (AMD EPYC).", "CCSD(T) in a triple-zeta basis, and MP2 in that and a quadruple-zeta one, in PySCF, 2 runs (2 to 6 atoms): 4 to 21 s each on 4 vCPUs (AMD EPYC)."]}